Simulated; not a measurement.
{"material": "P-3m1 NiTe₂(0001) on P6₃/mmc MoSe₂(0001)", "family": "metals on semiconductors and insulators", "design": {"substrate": "MoSe2", "film": "NiTe2", "fit": 1}, "method": "One abrupt interface between two stoichiometric slabs in vacuum, at 0 K, with the film strained to the substrate. Indices are on the axes of each space group's standard setting. Each crystal was relaxed beforehand in r²SCAN+rVV10 in VASP. The learned potential PET-MAD ranked its faces and endings, and with D3 chose the arrangement, and but for magnetic metals and some other magnets set the film's thinning and inner displacements and each slab's far face, which DFT holds as they are. r²SCAN+rVV10 in our DFT code (PAW, 480 eV, dipole correction) relaxed up to 6 Å on each side of the interface, and the same atoms of each slab alone, for up to three pairs of endings. The values are those of the pair with the highest work of separation less the cost of its two cuts, which is the potential's less what the bare slabs gain in DFT. Band edges are those of the unstrained bulk crystals in HSE06, plus any spin–orbit shift from r²SCAN in VASP, lined up by the atoms' potentials in each slab's middle, and followed to the interface along any field there.", "check_against_measurements": {"summary": "The barriers were compared with published measurements on 249 pairs, whatever face was measured and with a pair's two barriers related by its measured gap, and were 0.45 eV off for electrons and 0.53 for holes (root mean square), with the largest misses on wide gaps. Their differences between two substrates under one metal beat predicting none, though for electrons only narrowly without the gaps of over 5 eV, but those between two metals on one substrate didn't: they were 0.44 eV off against 0.38, though 70% of those measured at 0.2 eV or more had the right sign. The works were compared with those of 62 pairs, mostly from liquid drops on ceramics or glass and then raised by 28% (the median by which the solid metals' calculated surface energies exceed their liquids' measured surface tensions), and were 0.76 J/m² too high on average, most of all on nitrides, SiC and diamond, and their differences were worse than predicting none (1.04 against 0.54 J/m²). The dipole is unchecked. Where two metals' barriers were calculated to differ by 0.65 eV or more, the measured difference was typically a third of that, so a ranking of metals is the calculation's, and may not hold in real contacts. The 25 electron barriers that were calculated at 0.6 eV or less, with 1.5 eV or more for holes, were 0.5 eV too low on average. About a fifth of the library was added after this comparison: most of its magnets, ordered alloys and semimetals, every crystal of over 24 atoms, and those with Pr, Nd or a noble gas. Eleven electron barriers with those metals, seven of them Cr's, were then 0.77 eV off, or 0.43 without Cr on BN, which was 2.2 eV too low. Three more were stopped unfinished.", "properties": {"electron barrier": {"bar": "missed, with an error in a change of substrate of 0.63 eV, against a bar of 0.40 and 1.31 for predicting no change", "least_change_taken_as_resolved": "0.65 eV"}, "hole barrier": {"bar": "missed, with an error in a change of substrate of 0.80 eV, against a bar of 0.40 and 1.71 for predicting no change", "least_change_taken_as_resolved": "0.8 eV"}}, "failed": {"a barrier's change between two metals on one substrate": "an error of 0.44 eV, against a bar of 0.40 and 0.38 for predicting no change", "work of separation": "an error in a change of 1.04 J/m², against a bar of 0.45 and 0.54 for predicting no change"}}, "known_limit": "Against measurements of liquid metals on crystals with a gap, this method's works of separation did worse than predicting no change. They are those of ideal, clean faces, and can be many times the measured ones, above all on diamond, SiC and nitrides.", "warnings": ["Nothing tests how far the two crystals would react in time, or whether this interface could be grown. Other faces, endings or oxygen contents can give very different values."], "substrate": {"formula": "MoSe2", "space_group": "P6_3/mmc", "lattice_lengths_A": [3.31, 3.31, 13.126], "face": "(0001)", "cells_in_the_ending": 1, "outer_planes_before_relaxing": "Se, Mo at 1.7 Å", "on_the_relaxed_bare_face": "each element's outermost atom lies at a depth of 0.0 Å for Se and 1.7 Å for Mo", "hse06_gap_eV": 1.4, "r2scan_rvv10_gap_without_spin_orbit_coupling_eV": 1.0, "spin_orbit_coupling_included": true, "bare_ionisation_energy_eV": 5.4, "bare_electron_affinity_eV": 4.0}, "film": {"formula": "NiTe2", "space_group": "P-3m1", "lattice_lengths_A": [3.849, 3.849, 5.288], "face": "(0001)", "cells_in_the_ending": 1, "outer_planes_before_relaxing": "Te, Ni at 1.3 Å, Te at 2.6 Å", "on_the_relaxed_bare_face": "each element's outermost atom lies at a depth of 0.0 Å for Te and 1.3 Å for Ni", "note": "The lattice lengths are the unstrained crystal's, and the bare levels the strained film's.", "bare_work_function_eV": 4.69}, "fit": "3 cells of NiTe₂(0001) on 4 of MoSe₂(0001), with [01-10] along [11-20], in 38.0 Å² and 75 atoms; the film is strained by −0.7% and −0.7% in the plane and +1.1% along its normal", "values": {"electron_barrier_eV": 0.67, "hole_barrier_eV": 0.73, "work_of_separation_J_per_m2": 0.33, "shortest_distance_across_A": 3.57, "interface_dipole_eV": 0.02}, "standard_errors": {}, "definitions": {"electron_barrier_eV": "The substrate's conduction edge less the Fermi level.", "hole_barrier_eV": "The Fermi level less the substrate's valence edge.", "work_of_separation_J_per_m2": "The energy to part the interface into two relaxed slabs, with the film still strained.", "shortest_distance_across_A": "The shortest distance between an atom of the substrate and one of the film.", "interface_dipole_eV": "How far joining raises the film's levels against the substrate's, from where a common vacuum level puts them."}, "search": ["the learned potential PET-MAD, with D3's dispersion, relaxed 32 placings, and has a work of separation of 0.37 J/m² for this one", "MoSe₂ ends, before relaxing and in one cell of its face, in Se, Mo at 1.7 Å", "NiTe₂ ends, before relaxing and in one cell of its face, in Te, Ni at 1.3 Å, Te at 2.6 Å"], "other_endings": [], "bonding": "shortest distance across 3.57 Å (Te–Se, the film's atom first); contacts within 1.17 times their covalent radii and 0.7 Å of both atoms' shortest: none", "structure": {"cell_A": [[6.62, 0.0, 0.0], [-3.31, 5.733, 0.0], [0.0, 0.0, 53.76]], "symbols": "Se Mo Se Se Mo Se Se Mo Se Se Mo Se Se Mo Se Se Mo Se Se Mo Se Se Mo Se Se Mo Se Se Mo Se Se Mo Se Se Mo Se Se Mo Se Se Mo Se Se Mo Se Se Mo Se Te Ni Te Te Ni Te Te Ni Te Te Ni Te Te Ni Te Te Ni Te Te Ni Te Te Ni Te Te Ni Te", "substrate_atoms": 48, "positions_from_the_learned_potential_A": [[1.66, 0.96, 6.97], [0.0, 1.91, 8.63], [1.66, 0.95, 10.28], [0.0, 1.91, 13.56], [1.66, 0.96, 15.22], [0.0, 1.91, 16.88], [1.66, 0.96, 20.12], [0.0, 1.91, 21.78], [1.66, 0.96, 23.44], [0.01, 1.91, 26.69], [1.66, 0.95, 28.34], [0.01, 1.9, 30.0], [0.0, 3.82, 6.97], [-1.65, 4.78, 8.63], [0.0, 3.82, 10.28], [-1.66, 4.78, 13.56], [0.0, 3.82, 15.22], [-1.66, 4.78, 16.88], [0.0, 3.82, 20.12], [-1.66, 4.78, 21.78], [0.0, 3.82, 23.44], [-1.65, 4.77, 26.69], [0.01, 3.81, 28.34], [-1.66, 4.76, 29.99], [4.97, 0.96, 6.97], [3.31, 1.91, 8.63], [4.97, 0.95, 10.28], [3.31, 1.91, 13.56], [4.96, 0.96, 15.22], [3.31, 1.91, 16.88], [4.96, 0.96, 20.12], [3.31, 1.91, 21.78], [4.96, 0.96, 23.44], [3.31, 1.91, 26.69], [4.97, 0.96, 28.34], [3.31, 1.9, 30.0], [3.31, 3.82, 6.97], [1.66, 4.78, 8.63], [3.31, 3.82, 10.28], [1.66, 4.78, 13.56], [3.31, 3.82, 15.22], [1.66, 4.78, 16.88], [3.31, 3.82, 20.12], [1.66, 4.78, 21.78], [3.31, 3.82, 23.44], [1.66, 4.78, 26.69], [3.31, 3.81, 28.34], [1.66, 4.79, 29.99], [0.68, 5.63, 46.79], [2.89, 5.63, 45.44], [1.78, 3.72, 44.15], [0.68, 5.63, 41.4], [2.89, 5.63, 40.08], [1.79, 3.72, 38.77], [0.68, 5.62, 36.01], [2.88, 5.63, 34.69], [1.79, 3.7, 33.38], [0.68, 1.81, 46.79], [2.89, 1.81, 45.44], [-1.53, 5.63, 44.15], [0.68, 1.81, 41.4], [2.89, 1.81, 40.08], [-1.52, 5.63, 38.77], [0.67, 1.81, 36.0], [2.89, 1.81, 34.73], [-1.52, 5.66, 33.39], [3.99, 3.72, 46.79], [-0.42, 3.72, 45.44], [5.09, 1.81, 44.15], [3.99, 3.72, 41.4], [-0.42, 3.72, 40.08], [5.1, 1.81, 38.77], [3.99, 3.73, 36.01], [-0.43, 3.72, 34.69], [5.08, 1.81, 33.37]], "relaxed_positions_A": [[1.66, 0.96, 6.97], [0.0, 1.91, 8.63], [1.66, 0.95, 10.28], [0.0, 1.91, 13.56], [1.66, 0.96, 15.22], [0.0, 1.91, 16.88], [1.66, 0.96, 20.12], [0.0, 1.91, 21.78], [1.66, 0.96, 23.44], [0.0, 1.91, 26.67], [1.65, 0.94, 28.32], [0.01, 1.91, 29.98], [0.0, 3.82, 6.97], [-1.65, 4.78, 8.63], [0.0, 3.82, 10.28], [-1.66, 4.78, 13.56], [0.0, 3.82, 15.22], [-1.66, 4.78, 16.88], [0.0, 3.82, 20.12], [-1.66, 4.78, 21.78], [0.0, 3.82, 23.44], [-1.66, 4.77, 26.66], [0.0, 3.82, 28.32], [-1.66, 4.76, 29.97], [4.97, 0.96, 6.97], [3.31, 1.91, 8.63], [4.97, 0.95, 10.28], [3.31, 1.91, 13.56], [4.96, 0.96, 15.22], [3.31, 1.91, 16.88], [4.96, 0.96, 20.12], [3.31, 1.91, 21.78], [4.96, 0.96, 23.44], [3.31, 1.91, 26.67], [4.97, 0.96, 28.32], [3.3, 1.91, 29.98], [3.31, 3.82, 6.97], [1.66, 4.78, 8.63], [3.31, 3.82, 10.28], [1.66, 4.78, 13.56], [3.31, 3.82, 15.22], [1.66, 4.78, 16.88], [3.31, 3.82, 20.12], [1.66, 4.78, 21.78], [3.31, 3.82, 23.44], [1.65, 4.78, 26.66], [3.3, 3.82, 28.32], [1.65, 4.79, 29.97], [0.66, 5.59, 46.76], [2.86, 5.58, 45.42], [1.76, 3.67, 44.12], [0.66, 5.59, 41.37], [2.86, 5.59, 40.05], [1.76, 3.68, 38.74], [0.69, 5.63, 36.03], [2.89, 5.64, 34.72], [1.8, 3.7, 33.42], [0.66, 1.76, 46.76], [2.86, 1.76, 45.42], [-1.55, 5.58, 44.12], [0.66, 1.77, 41.37], [2.86, 1.77, 40.05], [-1.55, 5.59, 38.74], [0.68, 1.82, 36.02], [2.89, 1.81, 34.76], [-1.52, 5.66, 33.42], [3.96, 3.67, 46.76], [-0.45, 3.67, 45.42], [5.07, 1.76, 44.12], [3.97, 3.68, 41.37], [-0.45, 3.68, 40.05], [5.07, 1.77, 38.74], [4.0, 3.74, 36.03], [-0.42, 3.72, 34.72], [5.08, 1.81, 33.41]], "largest_force_eV_per_A": 0.036}, "run_times": ["structure search with the learned potential PET-MAD and D3 (75 atoms): 132 s on 16 vCPUs (AMD EPYC).", "r²SCAN+rVV10 potentials and edges of a bulk crystal in our DFT code (6 atoms): 5 s on 16 vCPUs (AMD EPYC).", "HSE06 band edges of a bulk crystal in our DFT code (6 atoms): 9 s on 16 vCPUs (AMD EPYC).", "r²SCAN+rVV10 relaxation of a slab in our DFT code, 3 runs (27 to 75 atoms): 54 to 236 s each on 16 vCPUs (Intel Xeon).", "r²SCAN+rVV10 single point of a slab in our DFT code, 3 runs (27 to 75 atoms): 117 to 352 s each on 16 vCPUs (Intel Xeon)."]}